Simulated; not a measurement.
{"formula": "Y4SiBr6", "space_group": "Pbam", "property": "Bader charges", "method": {"name": "r²SCAN+rVV10, with Bader's analysis of the density", "program": "our DFT code", "known_error": "In our tests on over 100 crystals, our DFT code's and VASP's mean charges of an element differed by 0.01 e in the median, and by about 0.3 e at most, in perchlorates, where our DFT code's match a calculation with all the electrons."}, "notes": ["Sites are numbered by element in the order of the structure's list, and are given only where an element's atoms differ by 0.05 e or more.", "A Bader charge is not an oxidation state: in a salt it's usually smaller, and in an alloy it also counts how the atoms share the space.", "Our own script averages the atoms' charges, and gives any maximum of the density on a bond between two like atoms of a non-metal or metalloid to those atoms.", "Electrons between the atoms, as in an electride, count as an atom's unless the density has a maximum there."], "values": {"mean_charges_e": {"Y": 1.77, "Si": -2.41, "Br": -0.78}, "charges_of_unlike_sites_e": {"Y1": 1.8, "Y2": 1.74}, "mean_basin_volumes_Å3": {"Y": 16.2, "Si": 33.7, "Br": 37.9}}, "structure": {"cell": {"a": 13.069, "b": 13.861, "c": 4.028}, "sites": [["Y", "4g", 0.1198, 0.1596, 0], ["Y", "4h", 0.1188, 0.9207, 0.5], ["Si", "2a", 0, 0, 0], ["Br", "4g", 0.2564, 0.8364, 0], ["Br", "4h", 0.0019, 0.2592, 0.5], ["Br", "4h", 0.2414, 0.5883, 0.5]], "relaxed_in": "r²SCAN+rVV10", "starting_structure": "a guess, made by putting other elements into another crystal's structure, and relaxing or resizing it with learned potentials"}, "ground_state": {"method": "r²SCAN+rVV10", "program": "our DFT code", "energy_above_hull_meV_per_atom": 0, "magnetic_order": "none"}, "notes_on_the_results": {"notes": ["The basins leave out 11% of the cell, where the density is under 0.001 electrons per bohr³."]}, "run_times": {"this_property": ["Our DFT code, r²SCAN+rVV10 single point with Bader charges (22 atoms, 126 k-points): 38 s on 16 vCPUs (Intel Xeon)."]}}